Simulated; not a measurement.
{"series": "Adsorption of the compounds MF6 on bare amorphous InGaZnO₄", "what_changes": "the central atom M", "about": "These values are gathered from the members' own records, and the series may have further members that aren't given here. A pair of members is compared in the methods that have both. The methods disagree on it if two put it in opposite orders, each by more than any stated margin, and it's otherwise too close to tell if one is within that margin. Signs are counted likewise. A percentage is null where the mean size is within the margin. Agreement between methods doesn't show that they're right.", "quantities": [{"quantity": "adsorption energy, in eV", "methods_and_checks": ["Plane-wave PAW DFT, with one adsorbate in a periodic slab's cell. A learned potential proposed the poses, r²SCAN+rVV10 relaxed the best, and the other functionals took its lowest structure, which they relaxed again on metals and left as it was elsewhere, so another form may be lower in them. Each value is for the lowest structure found in which the adsorbate stays whole, counted from the clean slab and the free adsorbate, and is negative for binding. A member that reacted in every start, or in effect in its lowest structure, is missing. Reactions weren't searched for and no barrier was calculated, so a member with no remark on a lower product may be only metastable too. Members can also differ in their cell, as each one's coverage shows, and unlike surfaces in their slab's thickness and in how fully they're ended."], "members": [{"member": "SF6", "note": "0.9 per nm²; F partly bonded to the surface's Zn at 2.39 Å; its class is unchecked against measurements", "r²SCAN+rVV10": -0.49, "rev-vdW-DF2": -0.28, "RPBE-D3": -0.27, "HSE06-D3": -0.39, "ωB97M-V": -0.44}, {"member": "MoF6", "note": "0.9 per nm²; Mo bonded to the surface's O at 1.77 Å, with 1 Mo–F bond much stretched, with 1 Ga–O bond of the slab opened, reaching below the outermost atoms; its class is unchecked against measurements; its own record has a doubt", "r²SCAN+rVV10": -2.74, "rev-vdW-DF2": -2.04, "RPBE-D3": -1.77, "HSE06-D3": -2.57, "ωB97M-V": -2.76}, {"member": "WF6", "note": "0.9 per nm²; W bonded to the surface's O at 1.79 Å, with 1 W–F bond much stretched, with 1 Ga–O bond of the slab opened; its class is unchecked against measurements; its own record has a doubt", "r²SCAN+rVV10": -2.56, "rev-vdW-DF2": -1.88, "RPBE-D3": -1.5, "HSE06-D3": -2.41, "ωB97M-V": -2.58}], "agreement": {"margin": 0.05, "all methods": {"on_each_member's_sign": {"agree": 3, "disagree": 0}, "on_each_pair's_order": {"agree": 3, "disagree": 0}}, "rev-vdW-DF2 against r²SCAN+rVV10": {"on_each_member's_sign": {"agree": 3, "disagree": 0}, "on_each_pair's_order": {"agree": 3, "disagree": 0}, "mean_difference": 0.53, "mean_absolute_difference_as_percent_of_the_mean_size": 27.5, "mean_absolute_difference_in_changes_between_members_as_percent_of_their_mean_size": 21.8}, "RPBE-D3 against r²SCAN+rVV10": {"on_each_member's_sign": {"agree": 3, "disagree": 0}, "on_each_pair's_order": {"agree": 3, "disagree": 0}, "mean_difference": 0.75, "mean_absolute_difference_as_percent_of_the_mean_size": 38.9, "mean_absolute_difference_in_changes_between_members_as_percent_of_their_mean_size": 37.3}, "HSE06-D3 against r²SCAN+rVV10": {"on_each_member's_sign": {"agree": 3, "disagree": 0}, "on_each_pair's_order": {"agree": 3, "disagree": 0}, "mean_difference": 0.14, "mean_absolute_difference_as_percent_of_the_mean_size": 7.3, "mean_absolute_difference_in_changes_between_members_as_percent_of_their_mean_size": 3.1}, "ωB97M-V against r²SCAN+rVV10": {"on_each_member's_sign": {"agree": 3, "disagree": 0}, "on_each_pair's_order": {"agree": 3, "disagree": 0}, "mean_difference": 0.00333, "mean_absolute_difference_as_percent_of_the_mean_size": 1.6, "mean_absolute_difference_in_changes_between_members_as_percent_of_their_mean_size": 3.1}}}]}